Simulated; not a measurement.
{"formula": "Cs4InAsCl12", "space_group": "P4/mmm", "property": "band gap", "method": {"name": "HSE06, without phonons or spin–orbit coupling, but for the values that name the coupling", "program": "dft", "known_error": "In our tests on 31 oxides and halides of Zn, Cd, Ga, In, Ge, Sn or Sb, HSE06's gap was nearly always narrower than the measured one, by 0.55 eV on average."}, "notes": ["Whether the gap is direct is left open, since the calculated cell is nearly 4 copies of a smaller one, whose bands it folds together."], "structure": {"cell": {"a": 7.293, "c": 9.978}, "sites": [["Cs", "4i", 0, 0.5, 0.2345], ["In", "1a", 0, 0, 0], ["As", "1d", 0.5, 0.5, 0.5], ["Cl", "2g", 0, 0, 0.2567], ["Cl", "2h", 0.5, 0.5, 0.2731], ["Cl", "4j", 0.2448, 0.2448, 0], ["Cl", "4k", 0.279, 0.279, 0.5]], "relaxed_in": "r²SCAN+rVV10", "starting_structure": "a guess, made by putting other elements into another crystal's structure, and relaxing or resizing it with learned potentials"}, "values": {"band_gap_eV": 1.58, "gap_type": null, "least_direct_gap_eV": null, "band_gap_with_spin_orbit_eV": 1.58}, "ground_state": {"method": "r²SCAN+rVV10", "program": "dft", "energy_above_hull_meV_per_atom": 0, "band_gap_eV": 0.72, "magnetic_order": "none"}, "notes_on_the_results": {"notes": ["Spin–orbit coupling doesn't change the gap in r²SCAN on this structure, and so is taken not to change HSE06's."]}, "run_times": {"this_property": ["HSE06 single point with band energies (18 atoms, 32 k-points, bands at 1 k-point): 31 s on 32 vCPUs (Intel Xeon).", "r²SCAN single point, 2 runs (18 atoms): 15 s (36 k-points) and 16 s (72 k-points) on 4 vCPUs (Intel Xeon).", "r²SCAN single point with band energies (18 atoms, 54 k-points, bands at 45 k-points): 15 s on 16 vCPUs (Intel Xeon).", "r²SCAN single point with band energies (18 atoms, 54 k-points, bands at 12 k-points): 19 s on 4 vCPUs (Intel Xeon).", "r²SCAN+SOC single point with band energies (18 atoms, 36 k-points, with a search for the band edges over many further k-points): 24 s on 16 vCPUs (Intel Xeon).", "Together these used 30 vCPU-minutes.", "Of these, the runs added for a study of the band edges with spin–orbit coupling (methods run: r²SCAN, r²SCAN+SOC) used 14 vCPU-minutes.", "A calculation may also rest on runs that weren't added for it."]}}